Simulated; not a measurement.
{"material": "P-4m2 CdZnTe₂(100) [zincblende (110)] on P2₁/c TaON(11-1)", "family": "junctions of semiconductors and insulators", "design": {"substrate": "TaON", "film": "CdZnTe2", "fit": 1}, "method": "One abrupt interface between two stoichiometric slabs in vacuum, at 0 K, with the film strained to the substrate. Indices are on the axes of each space group's standard setting. Each crystal was relaxed beforehand in r²SCAN+rVV10 in VASP. The learned potential PET-MAD ranked its faces and endings, and with D3 chose the arrangement, and but for magnetic metals and some other magnets set the film's thinning and inner displacements and each slab's far face, which DFT holds as they are. r²SCAN+rVV10 in our DFT code (PAW, 480 eV, dipole correction) relaxed up to 6 Å on each side of the interface, and the same atoms of each slab alone, for up to three pairs of endings. The values are those of the pair with the highest work of separation less the cost of its two cuts, which is the potential's less what the bare slabs gain in DFT. Band edges are those of the unstrained bulk crystals in HSE06, plus any spin–orbit shift from r²SCAN in VASP, lined up by the atoms' potentials in each slab's middle, and followed to the interface along any field there.", "check_against_measurements": {"summary": "The valence offsets were compared with published measurements on 103 pairs, whatever face was measured, and the conduction offsets on 40, many of them derived from measured gaps. They were 0.91 and 0.93 eV off (root mean square). Half of the valence offsets were within 0.38 eV, but 19 missed by over 1 eV, and the worst by 3.9 eV. Sorted afterwards, those with a face that is said to be made neutral by a partly filled plane, or with a warning of a field, did no better than predicting no change, and those with a gap of over 6 eV were about 1.2 eV off. The work and the dipole are unchecked. About a fifth of the library was added after this comparison: most of its magnets, ordered alloys and semimetals, every crystal of over 24 atoms, and those with Pr, Nd or a noble gas.", "properties": {"valence offset": {"bar": "missed, with a mean error in a change of 0.92 eV, against a bar of 0.35 and 1.76 for predicting no change", "least_change_taken_as_resolved": "0.95 eV"}, "conduction offset": {"bar": "missed, with a mean error in a change of 0.70 eV, against a bar of 0.35 and 1.42 for predicting no change", "least_change_taken_as_resolved": "0.95 eV"}}}, "warnings": ["Under this face, CdZnTe₂'s ordered cell has planes with unlike shares of Cd and Zn, where a random alloy's are alike. So its bare levels and the values belong to this ordering and ending, and needn't be the alloy's.", "CdZnTe₂ is a small ordered cell, which stands for a crystal whose mixed atoms are usually disordered. Its gap and band edges may differ from a random one's by a few tenths of an eV.", "Nothing tests how far the two crystals would react in time, or whether this interface could be grown. Other faces, endings or oxygen contents can give very different values."], "substrate": {"formula": "TaON", "space_group": "P2_1/c", "lattice_lengths_A": [4.957, 5.031, 5.174], "face": "(11-1)", "cells_in_the_ending": 1, "outer_planes_before_relaxing": "O, N₂ at 0.4 Å, Ta₂O at 1.0 Å, Ta₂O at 1.4 Å", "on_the_relaxed_bare_face": "each element's outermost atom lies at a depth of 0.0 Å for O, 0.3 Å for N and 0.8 Å for Ta", "hse06_gap_eV": 3.08, "r2scan_rvv10_gap_without_spin_orbit_coupling_eV": 2.31, "spin_orbit_coupling_included": true, "bare_ionisation_energy_eV": 7.29, "bare_electron_affinity_eV": 4.21}, "film": {"formula": "CdZnTe2", "space_group": "P-4m2", "lattice_lengths_A": [4.431, 4.431, 6.381], "face": "(100)", "cells_in_the_ending": 1, "outer_planes_before_relaxing": "CdTe, ZnTe at 2.2 Å", "on_the_relaxed_bare_face": "each element's outermost atom lies at a depth of 0.0 Å for Te, 0.8 Å for Cd and 2.3 Å for Zn", "note": "The lattice lengths are the unstrained crystal's, and the bare levels the strained film's.", "hse06_gap_eV": 1.53, "r2scan_rvv10_gap_without_spin_orbit_coupling_eV": 1.36, "spin_orbit_coupling_included": true, "bare_ionisation_energy_eV": 5.32, "bare_electron_affinity_eV": 3.79}, "fit": "3 cells of CdZnTe₂(100) on 2 of TaON(11-1), with [001] along [101], in 83.0 Å² and 204 atoms; the film is strained by +2.8% and −4.8% in the plane and +0.1% along its normal", "values": {"valence_offset_eV": 1.96, "conduction_offset_eV": 0.41, "work_of_separation_J_per_m2": 0.43, "shortest_distance_across_A": 2.38, "interface_dipole_eV": -0.01, "alignment": "staggered (type II), with the lower conduction edge in TaON and the higher valence edge in CdZnTe₂"}, "standard_errors": {"work_of_separation_J_per_m2": 0.01, "valence_offset_eV": 0.05, "conduction_offset_eV": 0.05, "interface_dipole_eV": 0.01, "shortest_distance_across_A": 0.21}, "definitions": {"valence_offset_eV": "The film's valence edge less the substrate's.", "conduction_offset_eV": "The film's conduction edge less the substrate's.", "work_of_separation_J_per_m2": "The energy to part the interface into two relaxed slabs, with the film still strained.", "shortest_distance_across_A": "The shortest distance between an atom of the substrate and one of the film.", "interface_dipole_eV": "How far joining raises the film's levels against the substrate's, from where a common vacuum level puts them.", "standard_errors": "Rough allowances for tied endings, a field in a slab, charge in r²SCAN's bands or a semimetal's gap on the k-mesh. They aren't statistical, and leave out the method's own error."}, "search": ["the learned potential PET-MAD, with D3's dispersion, relaxed 32 placings of 2 pairs of endings, and has a work of separation of 0.45 J/m² for this one", "TaON ends, before relaxing and in one cell of its face, in O, N₂ at 0.4 Å, Ta₂O at 1.0 Å, Ta₂O at 1.4 Å", "CdZnTe₂ ends, before relaxing and in one cell of its face, in CdTe, ZnTe at 2.2 Å", "CdZnTe₂'s indices are on its ordered cell's axes, and its (100) is the (110) face of its parent zincblende"], "other_endings": ["in the same DFT with CdZnTe₂ ending in ZnTe, CdTe at 2.2 Å, which ranks 0.02 J/m² behind: valence offset +1.85 eV, conduction offset +0.31 eV, dipole −0.04 eV and work of separation 0.41 J/m², with a bare ionisation energy of 5.39 eV for CdZnTe₂ and Zn–O nearest across (its joined cell's furthest atom, of Zn, moved 1.03 Å)", "another pair of endings ties with the first, in this ranking or in the potential's alone, so its values could have come first"], "bonding": "shortest distance across 2.38 Å (Cd–N, the film's atom first); contacts within 1.17 times their covalent radii and 0.7 Å of both atoms' shortest: Cd–N 2.4 per nm² at 2.38–2.51 Å, Cd–O 1.2 per nm² at 2.39 Å, Te–Ta 3.6 per nm² at 2.95–3.50 Å", "structure": {"cell_A": [[6.544, 0.0, 0.0], [-0.336, 12.689, 0.0], [0.0, 0.0, 53.76]], "symbols": "O N N Ta O Ta Ta O Ta N N O O N N Ta O Ta Ta O Ta N N O O N N Ta O Ta Ta O Ta N N O O N N Ta O Ta Ta O Ta N N O O N N Ta O Ta Ta O Ta N N O O N N Ta O Ta Ta O Ta N N O O N N Ta O Ta Ta O Ta N N O O N N Ta O Ta Ta O Ta N N O O N N Ta O Ta Ta O Ta N N O O N N Ta O Ta Ta O Ta N N O O N N Ta O Ta Ta O Ta N N O O N N Ta O Ta Ta O Ta N N O Zn Te Cd Te Zn Te Cd Te Zn Te Cd Te Zn Te Cd Te Zn Te Cd Te Zn Te Cd Te Zn Te Cd Te Zn Te Cd Te Zn Te Cd Te Zn Te Cd Te Zn Te Cd Te Zn Te Cd Te Zn Te Cd Te Zn Te Cd Te Zn Te Cd Te", "substrate_atoms": 144, "positions_from_the_learned_potential_A": [[4.09, 2.14, 7.1], [1.19, 1.32, 7.4], [5.75, 4.39, 7.44], [5.87, 2.36, 7.87], [5.66, 0.14, 7.86], [4.27, 5.79, 8.11], [0.93, 5.06, 8.41], [2.9, 4.21, 8.15], [2.66, 2.19, 8.44], [3.01, 0.14, 8.88], [0.81, 3.15, 9.12], [4.77, 2.34, 9.47], [3.97, 6.03, 10.04], [1.28, 5.36, 10.43], [2.56, 2.02, 10.62], [5.97, 6.26, 10.92], [5.7, 4.27, 11.13], [1.18, 3.4, 11.16], [4.4, 2.72, 11.39], [6.41, 1.86, 11.47], [2.67, 6.25, 11.66], [3.02, 4.14, 11.92], [4.26, 0.79, 12.14], [1.55, 0.07, 12.47], [0.88, 3.72, 13.15], [4.73, 3.01, 13.48], [2.52, 6.0, 13.71], [2.87, 3.9, 13.97], [2.6, 1.92, 14.2], [4.59, 1.08, 14.24], [1.28, 0.36, 14.44], [6.38, 5.86, 14.49], [6.11, 3.89, 14.72], [6.45, 1.78, 14.98], [4.24, 4.77, 15.21], [1.55, 4.06, 15.54], [4.32, 1.37, 16.21], [1.63, 0.65, 16.55], [5.96, 3.65, 16.78], [6.31, 1.54, 17.03], [2.6, 5.91, 17.26], [4.59, 5.07, 17.31], [1.28, 4.35, 17.51], [3.27, 3.51, 17.55], [3.0, 1.53, 17.78], [-0.09, 5.77, 18.04], [1.14, 2.42, 18.27], [4.99, 1.71, 18.6], [4.32, 5.36, 19.28], [1.61, 4.66, 19.61], [2.85, 1.29, 19.83], [6.31, 5.53, 20.08], [6.01, 3.57, 20.26], [1.46, 2.7, 20.33], [4.7, 2.03, 20.55], [0.17, 1.16, 20.6], [2.99, 5.51, 20.83], [3.31, 3.42, 21.09], [4.6, 0.07, 21.29], [5.0, 5.75, 21.7], [1.1, 3.07, 22.25], [5.06, 2.3, 22.58], [2.87, 5.25, 22.88], [3.18, 3.19, 23.19], [2.93, 1.19, 23.36], [4.9, 0.37, 23.29], [4.73, 5.93, 23.61], [0.16, 5.19, 23.79], [-0.05, 3.06, 23.84], [0.02, 1.06, 24.31], [4.65, 4.01, 24.41], [1.78, 3.19, 24.57], [0.65, 8.49, 7.1], [4.29, 7.66, 7.4], [2.31, 10.73, 7.44], [2.43, 8.7, 7.87], [2.22, 6.48, 7.86], [0.83, 12.13, 8.11], [4.04, 11.41, 8.41], [6.0, 10.56, 8.15], [5.76, 8.53, 8.44], [6.11, 6.49, 8.88], [3.91, 9.5, 9.12], [1.33, 8.69, 9.47], [0.53, 12.38, 10.04], [4.39, 11.71, 10.43], [5.67, 8.36, 10.62], [2.53, 12.61, 10.92], [2.26, 10.62, 11.13], [4.28, 9.74, 11.16], [0.96, 9.07, 11.39], [2.97, 8.21, 11.47], [5.77, 12.59, 11.66], [6.12, 10.48, 11.92], [0.82, 7.13, 12.14], [4.66, 6.42, 12.47], [3.98, 10.06, 13.15], [1.29, 9.35, 13.48], [5.63, 12.35, 13.71], [5.97, 10.24, 13.97], [5.7, 8.26, 14.2], [1.15, 7.42, 14.24], [4.39, 6.7, 14.44], [2.94, 12.21, 14.49], [2.67, 10.23, 14.72], [3.01, 8.12, 14.98], [0.8, 11.12, 15.21], [4.66, 10.41, 15.54], [0.88, 7.71, 16.21], [4.73, 7.0, 16.55], [2.52, 9.99, 16.78], [2.87, 7.89, 17.03], [5.7, 12.25, 17.26], [1.15, 11.41, 17.31], [4.39, 10.69, 17.51], [-0.17, 9.85, 17.55], [6.11, 7.88, 17.78], [3.01, 12.11, 18.04], [4.24, 8.76, 18.27], [1.55, 8.05, 18.6], [0.88, 11.7, 19.28], [4.73, 10.96, 19.63], [5.97, 7.64, 19.85], [2.85, 11.86, 20.1], [2.58, 9.9, 20.34], [4.58, 9.05, 20.39], [1.27, 8.35, 20.6], [3.27, 7.5, 20.63], [6.12, 11.85, 20.83], [-0.11, 9.73, 21.18], [1.15, 6.41, 21.38], [1.55, 12.07, 21.71], [4.25, 9.41, 22.37], [1.64, 8.57, 22.73], [5.94, 11.65, 22.87], [6.29, 9.55, 23.3], [6.11, 7.52, 23.71], [1.53, 6.66, 23.42], [1.19, 12.39, 23.67], [3.33, 11.6, 23.9], [3.01, 9.48, 23.94], [3.39, 7.37, 24.24], [1.17, 10.52, 24.27], [4.93, 9.71, 24.77], [0.59, 0.93, 45.82], [5.66, 11.48, 46.66], [4.11, 11.51, 44.32], [2.53, 0.9, 44.12], [1.0, 0.91, 41.98], [5.71, 11.45, 41.98], [4.0, 11.5, 39.76], [2.45, 0.89, 39.76], [1.0, 0.91, 37.54], [5.71, 11.45, 37.54], [4.0, 11.5, 35.32], [2.45, 0.89, 35.32], [1.0, 0.91, 33.1], [5.71, 11.45, 33.1], [4.02, 11.58, 30.84], [2.47, 0.95, 30.9], [1.16, 0.95, 28.58], [5.83, 11.51, 28.7], [4.31, 11.26, 26.43], [2.7, 0.67, 26.5], [0.48, 5.16, 45.82], [5.88, 3.02, 46.66], [4.33, 3.05, 44.32], [2.42, 5.13, 44.12], [0.89, 5.14, 41.98], [5.94, 3.0, 41.98], [4.22, 3.04, 39.76], [2.34, 5.12, 39.76], [0.89, 5.14, 37.54], [5.94, 3.0, 37.54], [4.22, 3.04, 35.32], [2.34, 5.12, 35.32], [0.89, 5.14, 33.1], [5.94, 3.0, 33.1], [4.37, 3.01, 30.75], [2.39, 5.06, 30.96], [0.88, 5.11, 28.82], [5.95, 2.98, 28.44], [3.8, 3.24, 26.49], [2.17, 5.44, 26.65], [0.37, 9.39, 45.82], [5.77, 7.25, 46.66], [4.22, 7.28, 44.32], [2.31, 9.36, 44.12], [0.78, 9.37, 41.98], [5.83, 7.22, 41.98], [4.11, 7.27, 39.76], [2.23, 9.35, 39.76], [0.78, 9.37, 37.54], [5.83, 7.22, 37.54], [4.11, 7.27, 35.32], [2.23, 9.35, 35.32], [0.78, 9.37, 33.1], [5.83, 7.22, 33.1], [4.09, 7.26, 30.88], [2.29, 9.39, 30.99], [0.74, 9.39, 28.89], [5.88, 7.23, 28.75], [4.15, 7.35, 26.61], [2.32, 9.35, 26.82]], "relaxed_positions_A": [[4.09, 2.14, 7.1], [1.19, 1.32, 7.4], [5.75, 4.39, 7.44], [5.87, 2.36, 7.87], [5.66, 0.14, 7.86], [4.27, 5.79, 8.11], [0.93, 5.06, 8.41], [2.9, 4.21, 8.15], [2.66, 2.19, 8.44], [3.01, 0.14, 8.88], [0.81, 3.15, 9.12], [4.77, 2.34, 9.47], [3.97, 6.03, 10.04], [1.28, 5.36, 10.43], [2.56, 2.02, 10.62], [5.97, 6.26, 10.92], [5.7, 4.27, 11.13], [1.18, 3.4, 11.16], [4.4, 2.72, 11.39], [6.41, 1.86, 11.47], [2.67, 6.25, 11.66], [3.02, 4.14, 11.92], [4.26, 0.79, 12.14], [1.55, 0.07, 12.47], [0.88, 3.72, 13.15], [4.73, 3.01, 13.48], [2.52, 6.0, 13.71], [2.87, 3.9, 13.97], [2.6, 1.92, 14.2], [4.59, 1.08, 14.24], [1.28, 0.36, 14.44], [6.38, 5.86, 14.49], [6.11, 3.89, 14.72], [6.45, 1.78, 14.98], [4.24, 4.77, 15.21], [1.55, 4.06, 15.54], [4.32, 1.37, 16.21], [1.63, 0.65, 16.55], [5.96, 3.65, 16.78], [6.31, 1.54, 17.03], [2.6, 5.91, 17.26], [4.59, 5.07, 17.31], [1.28, 4.35, 17.51], [3.27, 3.51, 17.55], [3.0, 1.53, 17.78], [-0.09, 5.77, 18.04], [1.14, 2.42, 18.27], [4.99, 1.71, 18.6], [4.32, 5.36, 19.28], [1.62, 4.67, 19.6], [2.85, 1.28, 19.83], [6.31, 5.54, 20.09], [6.01, 3.58, 20.26], [1.47, 2.71, 20.33], [4.7, 2.03, 20.56], [0.17, 1.16, 20.6], [3.0, 5.51, 20.84], [3.31, 3.42, 21.07], [4.6, 0.07, 21.29], [5.0, 5.74, 21.68], [1.12, 3.06, 22.25], [5.06, 2.32, 22.59], [2.88, 5.24, 22.89], [3.16, 3.2, 23.19], [2.94, 1.18, 23.32], [4.9, 0.36, 23.28], [4.74, 5.93, 23.61], [0.16, 5.19, 23.76], [-0.06, 3.05, 23.85], [-0.0, 1.05, 24.31], [4.65, 4.02, 24.44], [1.78, 3.18, 24.57], [0.65, 8.49, 7.1], [4.29, 7.66, 7.4], [2.31, 10.73, 7.44], [2.43, 8.7, 7.87], [2.22, 6.48, 7.86], [0.83, 12.13, 8.11], [4.04, 11.41, 8.41], [6.0, 10.56, 8.15], [5.76, 8.53, 8.44], [6.11, 6.49, 8.88], [3.91, 9.5, 9.12], [1.33, 8.69, 9.47], [0.53, 12.38, 10.04], [4.39, 11.71, 10.43], [5.67, 8.36, 10.62], [2.53, 12.61, 10.92], [2.26, 10.62, 11.13], [4.28, 9.74, 11.16], [0.96, 9.07, 11.39], [2.97, 8.21, 11.47], [5.77, 12.59, 11.66], [6.12, 10.48, 11.92], [0.82, 7.13, 12.14], [4.66, 6.42, 12.47], [3.98, 10.06, 13.15], [1.29, 9.35, 13.48], [5.63, 12.35, 13.71], [5.97, 10.24, 13.97], [5.7, 8.26, 14.2], [1.15, 7.42, 14.24], [4.39, 6.7, 14.44], [2.94, 12.21, 14.49], [2.67, 10.23, 14.72], [3.01, 8.12, 14.98], [0.8, 11.12, 15.21], [4.66, 10.41, 15.54], [0.88, 7.71, 16.21], [4.73, 7.0, 16.55], [2.52, 9.99, 16.78], [2.87, 7.89, 17.03], [5.7, 12.25, 17.26], [1.15, 11.41, 17.31], [4.39, 10.69, 17.51], [-0.17, 9.85, 17.55], [6.11, 7.88, 17.78], [3.01, 12.11, 18.04], [4.24, 8.76, 18.27], [1.55, 8.05, 18.6], [0.88, 11.7, 19.28], [4.73, 10.97, 19.62], [5.97, 7.64, 19.85], [2.86, 11.87, 20.1], [2.58, 9.9, 20.34], [4.59, 9.06, 20.4], [1.28, 8.35, 20.62], [3.27, 7.5, 20.63], [6.13, 11.86, 20.84], [-0.1, 9.74, 21.17], [1.15, 6.4, 21.39], [1.55, 12.07, 21.69], [4.26, 9.39, 22.36], [1.64, 8.58, 22.74], [5.94, 11.65, 22.87], [6.28, 9.56, 23.3], [6.11, 7.51, 23.67], [1.52, 6.65, 23.43], [1.21, 12.38, 23.68], [3.32, 11.6, 23.88], [3.02, 9.48, 23.97], [3.4, 7.35, 24.24], [1.18, 10.52, 24.28], [4.93, 9.71, 24.75], [0.58, 0.94, 45.87], [5.65, 11.48, 46.7], [4.09, 11.51, 44.37], [2.52, 0.9, 44.16], [0.99, 0.91, 42.02], [5.7, 11.46, 42.02], [3.99, 11.5, 39.81], [2.44, 0.89, 39.8], [0.99, 0.91, 37.59], [5.7, 11.46, 37.59], [3.99, 11.5, 35.37], [2.44, 0.89, 35.37], [0.99, 0.91, 33.15], [5.7, 11.46, 33.15], [4.01, 11.59, 30.89], [2.45, 0.94, 30.92], [1.16, 0.93, 28.6], [5.83, 11.5, 28.74], [4.3, 11.23, 26.49], [2.69, 0.64, 26.48], [0.47, 5.17, 45.87], [5.87, 3.02, 46.7], [4.32, 3.05, 44.37], [2.41, 5.13, 44.16], [0.87, 5.14, 42.02], [5.93, 3.0, 42.02], [4.21, 3.04, 39.81], [2.33, 5.12, 39.8], [0.87, 5.14, 37.59], [5.93, 3.0, 37.59], [4.21, 3.04, 35.37], [2.33, 5.12, 35.37], [0.87, 5.14, 33.15], [5.93, 3.0, 33.15], [4.35, 3.0, 30.82], [2.38, 5.05, 30.99], [0.85, 5.11, 28.88], [5.93, 2.95, 28.49], [3.81, 3.24, 26.53], [2.07, 5.38, 26.64], [0.36, 9.4, 45.87], [5.76, 7.25, 46.7], [4.21, 7.28, 44.37], [2.3, 9.36, 44.16], [0.76, 9.37, 42.02], [5.81, 7.23, 42.02], [4.1, 7.27, 39.81], [2.22, 9.35, 39.8], [0.76, 9.37, 37.59], [5.81, 7.23, 37.59], [4.1, 7.27, 35.37], [2.22, 9.35, 35.37], [0.76, 9.37, 33.15], [5.81, 7.23, 33.15], [4.07, 7.24, 30.94], [2.3, 9.38, 31.04], [0.74, 9.37, 28.97], [5.83, 7.22, 28.77], [4.06, 7.28, 26.66], [2.28, 9.33, 26.82]], "largest_force_eV_per_A": 0.059}, "run_times": ["structure search with the learned potential PET-MAD and D3 (204 atoms): 528 s on 16 vCPUs (AMD EPYC).", "r²SCAN+rVV10 potentials and edges of a bulk crystal in our DFT code, 2 runs (4 to 12 atoms): 5 to 6 s each on 16 vCPUs (AMD EPYC).", "HSE06 band edges of a bulk crystal in our DFT code, 2 runs (4 to 12 atoms): 8 s each on 16 vCPUs (AMD EPYC).", "r²SCAN+rVV10 relaxation of a slab in our DFT code, 5 runs (60 to 204 atoms): 55 to 1,849 s each on 16 vCPUs (AMD EPYC).", "r²SCAN+rVV10 single point of a slab in our DFT code, 5 runs (60 to 204 atoms): 42 to 593 s each on 16 vCPUs (AMD EPYC, Intel Xeon)."]}